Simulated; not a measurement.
{"series": "Adsorption of the compounds MCl4 on fluorinated MgO(111), with 13.1 bridging F per nm²", "what_changes": "the central atom M", "about": "These values are gathered from the members' own records, and the series may have further members that aren't given here. A pair of members is compared in the methods that have both. The methods disagree on it if two put it in opposite orders, each by more than any stated margin, and it's otherwise too close to tell if one is within that margin. Signs are counted likewise. A percentage is null where the mean size is within the margin. Agreement between methods doesn't show that they're right.", "quantities": [{"quantity": "adsorption energy, in eV", "methods_and_checks": ["Plane-wave PAW DFT, with one adsorbate in a periodic slab's cell. A learned potential proposed the poses, r²SCAN+rVV10 relaxed the best, and the other functionals took its lowest structure, which they relaxed again on metals and left as it was elsewhere, so another form may be lower in them. Each value is for the lowest structure found in which the adsorbate stays whole, counted from the clean slab and the free adsorbate, and is negative for binding. A member that reacted in every start, or in effect in its lowest structure, is missing. Reactions weren't searched for and no barrier was calculated, so a member with no remark on a lower product may be only metastable too. Members can also differ in their cell, as each one's coverage shows, and unlike surfaces in their slab's thickness and in how fully they're ended."], "members": [{"member": "SiCl4", "note": "1.1 per nm²; no bond to the surface; its class is unchecked against measurements", "r²SCAN+rVV10": -0.34, "rev-vdW-DF2": -0.28, "RPBE-D3": -0.39, "HSE06-D3": -0.55, "ωB97M-V": -0.36}, {"member": "TiCl4", "note": "1.1 per nm²; no bond to the surface; its class is unchecked against measurements", "r²SCAN+rVV10": -0.35, "rev-vdW-DF2": -0.29, "RPBE-D3": -0.44, "HSE06-D3": -0.61, "ωB97M-V": -0.37}, {"member": "ZrCl4", "note": "1.1 per nm²; no bond to the surface; its class is unchecked against measurements", "r²SCAN+rVV10": -0.38, "rev-vdW-DF2": -0.31, "RPBE-D3": -0.47, "HSE06-D3": -0.66, "ωB97M-V": -0.4}, {"member": "HfCl4", "note": "1.1 per nm²; no bond to the surface; its class is unchecked against measurements", "r²SCAN+rVV10": -0.38, "rev-vdW-DF2": -0.3, "RPBE-D3": -0.46, "HSE06-D3": -0.65, "ωB97M-V": -0.4}], "agreement": {"margin": 0.05, "all methods": {"on_each_member's_sign": {"agree": 4, "disagree": 0}, "on_each_pair's_order": {"agree": 0, "disagree": 0, "too_close_to_tell": 6}}, "rev-vdW-DF2 against r²SCAN+rVV10": {"on_each_member's_sign": {"agree": 4, "disagree": 0}, "on_each_pair's_order": {"agree": 0, "disagree": 0, "too_close_to_tell": 6}, "mean_difference": 0.0675, "mean_absolute_difference_as_percent_of_the_mean_size": 18.6, "mean_absolute_difference_in_changes_between_members_as_percent_of_their_mean_size": null}, "RPBE-D3 against r²SCAN+rVV10": {"on_each_member's_sign": {"agree": 4, "disagree": 0}, "on_each_pair's_order": {"agree": 0, "disagree": 0, "too_close_to_tell": 6}, "mean_difference": -0.0775, "mean_absolute_difference_as_percent_of_the_mean_size": 21.4, "mean_absolute_difference_in_changes_between_members_as_percent_of_their_mean_size": null}, "HSE06-D3 against r²SCAN+rVV10": {"on_each_member's_sign": {"agree": 4, "disagree": 0}, "on_each_pair's_order": {"agree": 0, "disagree": 0, "too_close_to_tell": 6}, "mean_difference": -0.255, "mean_absolute_difference_as_percent_of_the_mean_size": 70.3, "mean_absolute_difference_in_changes_between_members_as_percent_of_their_mean_size": null}, "ωB97M-V against r²SCAN+rVV10": {"on_each_member's_sign": {"agree": 4, "disagree": 0}, "on_each_pair's_order": {"agree": 0, "disagree": 0, "too_close_to_tell": 6}, "mean_difference": -0.02, "mean_absolute_difference_as_percent_of_the_mean_size": 5.5, "mean_absolute_difference_in_changes_between_members_as_percent_of_their_mean_size": null}}}]}